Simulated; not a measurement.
{"material": "AgZn", "structure_type": "space group Pm-3m", "space_group": "Pm-3m (221)", "method": "Plane-wave PAW DFT, on a perfect, fully ordered crystal. r²SCAN, PBEsol and RPBE each relaxed it at 0 K within its space group, and searched its primitive cell for a lower electronic or magnetic state. Each keeps its own lattice. The main method is r²SCAN, whose lattice and moments any further method takes, with no such search. Spin–orbit coupling is left out unless it's named. The values are thermal means at 295 K over the interpolated bands' Fermi surface, of both spins. ρλ is the resistivity times the mean free path if every state has the same path, and at equal specularity and reflection a lower one usually means that walls and grain boundaries cost less. Its mean is that of the mean conductivity. The ballistic conductance is per area of the named plane. Sheets are counted in the double-zone scheme where the space group sticks bands together. These values have no lab check of their own.", "conventional_cell_by_method": {"r²SCAN": {"a_A": 3.1412}, "PBEsol": {"a_A": 3.1175}, "RPBE": {"a_A": 3.2279}}, "primitive_cell_in_r²SCAN": {"vectors_A": [[3.1412, 0.0, 0.0], [0.0, 3.1412, 0.0], [0.0, 0.0, 3.1412]], "fractional_sites": [["Ag", 0.0, 0.0, 0.0], ["Zn", 0.5, 0.5, 0.5]]}, "by_method": {"r²SCAN": {"rho_lambda_1e-16_ohm_m2": 8.14, "ballistic_conductance_1e15_S_m2": {"(001)": 0.921, "(110)": 0.899, "(111)": 0.953, "mean over all planes": 0.921}, "area_of_both_spins_per_A2": 37.5, "mean_speed_1e5_m_s": 15.5, "states_per_eV_and_atom": 0.234}, "PBEsol": {"rho_lambda_1e-16_ohm_m2": 8.02, "ballistic_conductance_1e15_S_m2": {"(001)": 0.936, "(110)": 0.914, "(111)": 0.966, "mean over all planes": 0.935}, "area_of_both_spins_per_A2": 38.1, "mean_speed_1e5_m_s": 14.9, "states_per_eV_and_atom": 0.242}, "RPBE": {"rho_lambda_1e-16_ohm_m2": 8.48, "ballistic_conductance_1e15_S_m2": {"(001)": 0.886, "(110)": 0.863, "(111)": 0.914, "mean over all planes": 0.884}, "area_of_both_spins_per_A2": 36.0, "mean_speed_1e5_m_s": 14.6, "states_per_eV_and_atom": 0.261}, "r²SCAN with spin–orbit coupling": {"rho_lambda_1e-16_ohm_m2": 8.16, "ballistic_conductance_1e15_S_m2": {"(001)": 0.917, "(110)": 0.897, "(111)": 0.951, "mean over all planes": 0.919}, "area_of_both_spins_per_A2": 37.5, "mean_speed_1e5_m_s": 15.5, "states_per_eV_and_atom": 0.234}, "LAK": {"rho_lambda_1e-16_ohm_m2": 8.22, "ballistic_conductance_1e15_S_m2": {"(001)": 0.908, "(110)": 0.89, "(111)": 0.945, "mean over all planes": 0.913}, "area_of_both_spins_per_A2": 37.2, "mean_speed_1e5_m_s": 15.6, "states_per_eV_and_atom": 0.232}, "TASK": {"rho_lambda_1e-16_ohm_m2": 8.11, "ballistic_conductance_1e15_S_m2": {"(001)": 0.924, "(110)": 0.902, "(111)": 0.957, "mean over all planes": 0.924}, "area_of_both_spins_per_A2": 37.7, "mean_speed_1e5_m_s": 16.7, "states_per_eV_and_atom": 0.219}, "HSE06": {"rho_lambda_1e-16_ohm_m2": 8.18, "ballistic_conductance_1e15_S_m2": {"(001)": 0.914, "(110)": 0.895, "(111)": 0.95, "mean over all planes": 0.917}, "area_of_both_spins_per_A2": 37.4, "mean_speed_1e5_m_s": 17.1, "states_per_eV_and_atom": 0.212}}, "mean_rho_lambda": {"range_across_methods_as_percent_of_their_mean": 5.6, "over_copper's_in_the_same_functional": {"r²SCAN": 1.24, "PBEsol": 1.23, "RPBE": 1.23, "r²SCAN with spin–orbit coupling": 1.24, "LAK": 1.25, "TASK": 1.23, "HSE06": 1.24}}, "sheets_in_r²SCAN_at_0_K_with_at_least_1_percent_of_the_area": [{"copies": 1, "form": "open", "percent_of_the_area": 86.0, "mean_speed_1e5_m_s": 15.5}, {"copies": 1, "form": "closed, around holes", "percent_of_the_area": 14.0, "mean_speed_1e5_m_s": 15.9}], "percent_of_the_projected_states_within_0.1_eV_of_the_Fermi_level_in_r²SCAN": {"Ag s": 20, "Ag p": 23, "Ag d": 9, "Zn s": 18, "Zn p": 28, "Zn d": 1}, "run_times": ["r²SCAN relaxation of the crystal, with a search for lower electronic states, in the DFT code (2 atoms): 44 s on 32 vCPUs (Intel Xeon).", "PBEsol relaxation of the crystal, with a search for lower electronic states, in the DFT code (2 atoms): 21 s on 32 vCPUs (AMD EPYC 9755).", "RPBE relaxation of the crystal, with a search for lower electronic states, in the DFT code (2 atoms): 44 s on 32 vCPUs (Intel Xeon).", "r²SCAN Fermi surface, in the DFT code (2 atoms): 23 s on 16 vCPUs (Intel Xeon).", "PBEsol Fermi surface, in the DFT code (2 atoms): 4 s on 16 vCPUs (AMD EPYC).", "RPBE Fermi surface, in the DFT code (2 atoms): 12 s on 16 vCPUs (Intel Xeon).", "r²SCAN with spin–orbit coupling Fermi surface, in the DFT code (2 atoms): 20 s on 16 vCPUs (Intel Xeon).", "LAK Fermi surface, in the DFT code (2 atoms): 14 s on 16 vCPUs (Intel Xeon).", "TASK Fermi surface, in the DFT code (2 atoms): 4 s on 16 vCPUs (AMD EPYC).", "HSE06 Fermi surface, in the DFT code (2 atoms): 13 s on 16 vCPUs (AMD EPYC 9755)."]}